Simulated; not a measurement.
{"material": "Imma SiB₃(110) on Cmce LaOS(110)", "family": "junctions of semiconductors and insulators", "design": {"substrate": "LaOS", "film": "SiB3", "fit": 1}, "method": "One abrupt interface between two stoichiometric slabs in vacuum, at 0 K, with the film strained to the substrate. Indices are on the axes of each space group's standard setting. Each crystal was relaxed beforehand in r²SCAN+rVV10 in VASP. The learned potential PET-MAD ranked its faces and endings, and with D3 chose the arrangement, and but for magnetic metals and some other magnets set the film's thinning and inner displacements and each slab's far face, which DFT holds as they are. r²SCAN+rVV10 in our DFT code (PAW, 480 eV, dipole correction) relaxed up to 6 Å on each side of the interface, and the same atoms of each slab alone, for up to three pairs of endings. The values are those of the pair with the highest work of separation less the cost of its two cuts, which is the potential's less what the bare slabs gain in DFT. Band edges are those of the unstrained bulk crystals in HSE06, plus any spin–orbit shift from r²SCAN in VASP, lined up by the atoms' potentials in each slab's middle, and followed to the interface along any field there.", "check_against_measurements": {"summary": "The valence offsets were compared with published measurements on 103 pairs, whatever face was measured, and the conduction offsets on 40, many of them derived from measured gaps. They were 0.91 and 0.93 eV off (root mean square). Half of the valence offsets were within 0.38 eV, but 19 missed by over 1 eV, and the worst by 3.9 eV. Sorted afterwards, those with a face that is said to be made neutral by a partly filled plane, or with a warning of a field, did no better than predicting no change, and those with a gap of over 6 eV were about 1.2 eV off. The work and the dipole are unchecked. About a fifth of the library was added after this comparison: most of its magnets, ordered alloys and semimetals, every crystal of over 24 atoms, and those with Pr, Nd or a noble gas.", "properties": {"valence offset": {"bar": "missed, with a mean error in a change of 0.92 eV, against a bar of 0.35 and 1.76 for predicting no change", "least_change_taken_as_resolved": "0.95 eV"}, "conduction offset": {"bar": "missed, with a mean error in a change of 0.70 eV, against a bar of 0.35 and 1.42 for predicting no change", "least_change_taken_as_resolved": "0.95 eV"}}}, "known_limit": "Our DFT code often warns that a k-mesh, which is shifted off Γ, lacks the crystal's symmetry. For 107 bulk crystals with that warning, the HSE06 gaps were within 0.1 eV of VASP's. Its effect on the slabs is untested.", "warnings": ["Only those faces of SiB₃ that have small cells were tried, so it may have one of lower energy.", "Nothing tests how far the two crystals would react in time, or whether this interface could be grown. Other faces, endings or oxygen contents can give very different values."], "caution": "Some of these results are doubtful; see the notes after them.", "substrate": {"formula": "LaOS", "space_group": "Cmce", "lattice_lengths_A": [13.189, 5.927, 5.923], "face": "(110)", "cells_in_the_ending": 1, "outer_planes_before_relaxing": "LaS, O₂ at 0.9 Å, LaS at 1.6 Å, LaS at 2.8 Å", "on_the_relaxed_bare_face": "each element's outermost atom lies at a depth of 0.0 Å for S, 0.3 Å for La and 1.0 Å for O", "hse06_gap_eV": 2.51, "r2scan_rvv10_gap_without_spin_orbit_coupling_eV": 1.82, "spin_orbit_coupling_included": true, "bare_ionisation_energy_eV": 3.76, "bare_electron_affinity_eV": 1.25}, "film": {"formula": "SiB3", "space_group": "Imma", "lattice_lengths_A": [8.352, 12.542, 6.2], "face": "(110)", "cells_in_the_ending": 1, "outer_planes_before_relaxing": "B, SiB₂ at 0.4 Å, B₂ at 1.1 Å, Si₂B₂ at 1.6 Å", "on_the_relaxed_bare_face": "each element's outermost atom lies at a depth of 0.0 Å for B and 0.7 Å for Si", "note": "The lattice lengths are the unstrained crystal's, and the bare levels the strained film's.", "hse06_gap_eV": 2.19, "r2scan_rvv10_gap_without_spin_orbit_coupling_eV": 1.53, "spin_orbit_coupling_included": false, "bare_ionisation_energy_eV": 5.02, "bare_electron_affinity_eV": 2.83}, "fit": "2 cells of SiB₃(110) on 2 of LaOS(110), with [001] along [001], in 85.6 Å² and 308 atoms; the film is strained by −4.0% and −4.5% in the plane and +2.1% along its normal", "values": {"valence_offset_eV": 0.99, "conduction_offset_eV": 0.67, "work_of_separation_J_per_m2": 2.75, "shortest_distance_across_A": 1.46, "interface_dipole_eV": 2.25, "alignment": "staggered (type II), with the lower conduction edge in LaOS and the higher valence edge in SiB₃"}, "standard_errors": {}, "definitions": {"valence_offset_eV": "The film's valence edge less the substrate's.", "conduction_offset_eV": "The film's conduction edge less the substrate's.", "work_of_separation_J_per_m2": "The energy to part the interface into two relaxed slabs, with the film still strained.", "shortest_distance_across_A": "The shortest distance between an atom of the substrate and one of the film.", "interface_dipole_eV": "How far joining raises the film's levels against the substrate's, from where a common vacuum level puts them."}, "search": ["the learned potential PET-MAD, with D3's dispersion, relaxed 32 placings, and has a work of separation of 3.00 J/m² for this one", "LaOS ends, before relaxing and in one cell of its face, in LaS, O₂ at 0.9 Å, LaS at 1.6 Å, LaS at 2.8 Å", "SiB₃ ends, before relaxing and in one cell of its face, in B, SiB₂ at 0.4 Å, B₂ at 1.1 Å, Si₂B₂ at 1.6 Å"], "other_endings": [], "bonding": "shortest distance across 1.46 Å (B–O, the film's atom first); contacts within 1.17 times their covalent radii and 0.7 Å of both atoms' shortest: B–O 2.3 per nm² at 1.46 Å, Si–O 2.3 per nm² at 1.73–1.74 Å, B–S 2.3 per nm² at 1.86–1.90 Å, B–La 8.2 per nm² at 2.80–3.38 Å, Si–La 4.7 per nm² at 2.81–3.06 Å", "structure": {"cell_A": [[5.923, 0.0, 0.0], [0.0, 14.46, 0.0], [0.0, 0.0, 56.0]], "symbols": "La S O O S La La S O O S La La S O O S La La S O O S La La S O O S La La S O O S La La S O O S La La S O O S La La S O O S La La S O O S La La S O O S La La S O O S La La S O O S La La S O O S La B B B Si B B Si B B Si B B Si B B B B B B Si B B Si B B Si B B Si B B B B B B Si B B Si B B Si B B Si B B B B B B Si B B Si B B Si B B Si B B B B B B Si B B Si B B Si B B Si B B B B B B Si B B Si B B Si B B Si B B B B B B Si B B Si B B Si B B Si B B B B B B Si B B Si B B Si B B Si B B B B B B Si B B Si B B Si B B Si B B B B B B Si B B Si B B Si B B Si B B B B B B Si B B Si B B Si B B Si B B B B B B Si B B Si B B Si B B Si B B B B B B Si B B Si B B Si B B Si B B B B B B Si B B Si B B Si B B Si B B B", "substrate_atoms": 84, "positions_from_the_learned_potential_A": [[0.01, 5.3, 6.9], [3.83, 0.26, 6.56], [4.55, 3.82, 7.56], [1.36, 3.75, 7.62], [2.32, 7.08, 7.99], [5.88, 2.02, 8.33], [2.95, 4.14, 9.24], [5.21, 6.43, 9.49], [4.44, 2.46, 10.12], [1.47, 2.42, 10.19], [0.78, 5.77, 10.83], [2.95, 0.78, 11.01], [0.0, 2.92, 11.97], [3.7, 5.16, 12.17], [4.44, 1.26, 12.81], [1.48, 1.23, 12.87], [2.22, 4.56, 13.51], [0.0, 6.79, 13.71], [2.96, 1.71, 14.67], [5.18, 3.95, 14.87], [4.44, 0.04, 15.51], [1.48, 0.02, 15.57], [0.74, 3.34, 16.22], [2.96, 5.58, 16.41], [0.0, 0.49, 17.38], [3.7, 2.73, 17.57], [4.44, 6.06, 18.22], [1.48, 6.03, 18.28], [2.22, 2.13, 18.92], [0.0, 4.37, 19.12], [2.98, 6.52, 20.02], [5.13, 1.6, 20.19], [4.44, 4.82, 20.97], [1.52, 4.8, 21.04], [0.69, 0.98, 21.56], [2.95, 3.19, 21.86], [0.02, 5.33, 22.78], [3.79, 0.36, 22.76], [4.36, 3.85, 23.84], [1.36, 3.43, 23.87], [2.34, 6.88, 24.14], [5.74, 1.6, 24.42], [0.01, 12.53, 6.9], [3.83, 7.49, 6.56], [4.55, 11.05, 7.56], [1.36, 10.98, 7.62], [2.32, 14.31, 7.99], [5.88, 9.25, 8.33], [2.95, 11.37, 9.24], [5.21, 13.66, 9.49], [4.44, 9.69, 10.12], [1.47, 9.65, 10.19], [0.78, 13.0, 10.83], [2.95, 8.01, 11.01], [0.0, 10.15, 11.97], [3.7, 12.39, 12.17], [4.44, 8.49, 12.81], [1.48, 8.46, 12.87], [2.22, 11.79, 13.51], [0.0, 14.02, 13.71], [2.96, 8.94, 14.67], [5.18, 11.18, 14.87], [4.44, 7.27, 15.51], [1.48, 7.25, 15.57], [0.74, 10.57, 16.22], [2.96, 12.81, 16.41], [0.0, 7.72, 17.38], [3.7, 9.96, 17.57], [4.44, 13.29, 18.22], [1.48, 13.26, 18.28], [2.22, 9.36, 18.92], [0.0, 11.6, 19.12], [2.94, 13.78, 20.02], [5.15, 8.8, 20.3], [4.35, 12.04, 20.95], [1.43, 12.05, 21.02], [0.83, 8.16, 21.52], [2.9, 10.43, 21.86], [5.81, 12.6, 22.73], [3.75, 7.59, 22.76], [4.39, 10.73, 23.83], [1.33, 11.03, 23.88], [2.1, 14.24, 23.88], [0.03, 8.83, 24.27], [4.24, 7.27, 49.44], [3.42, 5.89, 49.22], [5.05, 5.87, 49.24], [1.28, 8.45, 49.05], [2.79, 7.37, 48.62], [5.68, 7.36, 48.6], [4.58, 10.21, 48.06], [4.21, 8.31, 48.09], [1.27, 12.16, 48.06], [0.96, 10.27, 47.83], [2.82, 5.88, 47.61], [5.59, 5.88, 47.6], [4.19, 12.18, 47.07], [3.27, 7.41, 46.87], [5.16, 7.4, 46.85], [4.21, 5.94, 46.55], [1.27, 9.48, 45.99], [2.21, 8.02, 45.71], [0.34, 8.0, 45.69], [4.24, 10.42, 45.54], [2.64, 9.53, 44.96], [5.84, 9.51, 44.92], [0.95, 12.39, 44.66], [1.3, 10.45, 44.46], [1.28, 7.13, 44.48], [4.57, 12.43, 44.31], [2.66, 8.07, 43.99], [5.87, 8.05, 43.97], [4.27, 7.23, 43.34], [2.23, 9.59, 43.26], [0.37, 9.57, 43.24], [1.3, 8.13, 42.92], [4.26, 11.66, 42.48], [3.33, 10.22, 42.16], [5.19, 10.2, 42.15], [1.31, 12.55, 42.05], [2.91, 11.74, 41.42], [5.62, 11.71, 41.41], [1.63, 7.35, 41.08], [4.25, 12.65, 40.93], [4.26, 9.36, 40.92], [3.92, 7.43, 40.78], [2.89, 10.29, 40.44], [5.6, 10.27, 40.43], [1.28, 9.45, 39.8], [3.32, 11.81, 39.71], [5.18, 11.79, 39.7], [4.25, 10.35, 39.37], [4.25, 6.65, 38.94], [2.22, 12.44, 38.61], [0.36, 12.42, 38.6], [1.28, 7.55, 38.5], [5.6, 6.73, 37.88], [2.89, 6.7, 37.86], [3.92, 9.57, 37.53], [4.26, 7.64, 37.39], [1.29, 11.58, 37.37], [1.63, 9.65, 37.23], [2.66, 12.51, 36.89], [5.87, 12.49, 36.88], [4.27, 11.67, 36.25], [5.19, 6.8, 36.16], [3.33, 6.78, 36.15], [1.3, 12.57, 35.82], [1.29, 8.87, 35.39], [0.37, 7.43, 35.06], [2.23, 7.41, 35.05], [4.27, 9.76, 34.95], [5.87, 8.95, 34.33], [2.66, 8.93, 34.32], [1.63, 11.79, 33.98], [1.29, 9.86, 33.84], [1.3, 6.57, 33.83], [3.92, 11.87, 33.68], [5.85, 7.51, 33.34], [2.64, 7.48, 33.33], [4.24, 6.66, 32.7], [0.36, 9.02, 32.61], [2.22, 9.0, 32.6], [1.29, 7.56, 32.28], [4.25, 11.09, 31.84], [5.18, 9.65, 31.52], [3.32, 9.63, 31.5], [1.28, 11.99, 31.4], [5.6, 11.17, 30.79], [2.9, 11.15, 30.76], [0.97, 6.77, 30.45], [4.27, 12.09, 30.27], [4.25, 8.76, 30.29], [4.61, 6.84, 30.08], [5.61, 9.71, 29.85], [2.91, 9.69, 29.81], [1.3, 8.8, 29.28], [5.21, 11.2, 29.06], [3.34, 11.2, 29.04], [4.26, 9.73, 28.76], [4.35, 6.06, 28.2], [0.38, 11.82, 27.92], [2.26, 11.83, 27.89], [1.4, 6.95, 27.73], [3.0, 6.11, 27.15], [5.72, 6.08, 27.11], [4.54, 8.99, 26.93], [4.35, 7.04, 26.64], [1.32, 10.95, 26.7], [0.98, 9.04, 26.97], [5.82, 11.86, 26.19], [2.7, 11.85, 26.18], [4.24, 10.91, 25.55], [3.46, 6.13, 25.46], [5.25, 6.15, 25.41], [1.3, 11.75, 25.14], [1.28, 0.04, 49.44], [0.46, 13.12, 49.22], [2.09, 13.1, 49.24], [4.24, 1.22, 49.05], [5.76, 0.14, 48.62], [2.71, 0.13, 48.6], [1.62, 2.98, 48.06], [1.24, 1.08, 48.09], [4.23, 4.93, 48.06], [3.92, 3.04, 47.83], [5.78, 13.11, 47.61], [2.63, 13.11, 47.6], [1.22, 4.95, 47.07], [0.31, 0.18, 46.87], [2.2, 0.17, 46.85], [1.25, 13.17, 46.55], [4.23, 2.25, 45.99], [5.17, 0.79, 45.71], [3.3, 0.77, 45.69], [1.28, 3.19, 45.54], [5.6, 2.3, 44.96], [2.88, 2.28, 44.92], [3.91, 5.16, 44.66], [4.26, 3.22, 44.46], [4.24, 14.36, 44.48], [1.61, 5.2, 44.31], [5.62, 0.84, 43.99], [2.9, 0.82, 43.97], [1.31, 0.0, 43.34], [5.19, 2.36, 43.26], [3.33, 2.34, 43.24], [4.26, 0.9, 42.92], [1.29, 4.43, 42.48], [0.37, 2.99, 42.16], [2.23, 2.97, 42.15], [4.27, 5.32, 42.05], [5.87, 4.51, 41.42], [2.66, 4.48, 41.41], [4.59, 0.12, 41.08], [1.29, 5.42, 40.93], [1.3, 2.13, 40.92], [0.96, 0.2, 40.78], [5.85, 3.06, 40.44], [2.64, 3.04, 40.43], [4.24, 2.22, 39.8], [0.36, 4.58, 39.71], [2.22, 4.56, 39.7], [1.29, 3.12, 39.37], [1.29, 13.88, 38.94], [5.18, 5.21, 38.61], [3.32, 5.19, 38.6], [4.24, 0.32, 38.5], [2.64, 13.96, 37.88], [5.85, 13.93, 37.86], [0.96, 2.34, 37.53], [1.3, 0.41, 37.39], [4.25, 4.35, 37.37], [4.59, 2.42, 37.23], [5.62, 5.28, 36.89], [2.9, 5.26, 36.88], [1.31, 4.44, 36.25], [2.23, 14.03, 36.16], [0.37, 14.01, 36.15], [4.26, 5.34, 35.82], [4.26, 1.64, 35.39], [3.33, 0.2, 35.06], [5.19, 0.18, 35.05], [1.31, 2.53, 34.95], [2.91, 1.72, 34.33], [5.62, 1.7, 34.32], [4.59, 4.56, 33.98], [4.25, 2.63, 33.84], [4.26, 13.8, 33.83], [0.96, 4.64, 33.68], [2.89, 0.28, 33.34], [5.6, 0.25, 33.33], [1.28, 13.89, 32.7], [3.32, 1.79, 32.61], [5.18, 1.77, 32.6], [4.25, 0.33, 32.28], [1.29, 3.86, 31.84], [2.22, 2.42, 31.52], [0.36, 2.4, 31.5], [4.24, 4.76, 31.4], [2.64, 3.94, 30.79], [5.86, 3.92, 30.75], [3.93, 14.01, 30.44], [1.31, 4.85, 30.27], [1.29, 1.53, 30.3], [1.63, 14.07, 30.08], [2.67, 2.47, 29.85], [5.88, 2.45, 29.79], [4.27, 1.58, 29.22], [2.27, 3.97, 29.05], [0.41, 3.96, 29.03], [1.33, 2.49, 28.77], [1.31, 13.3, 28.21], [3.41, 4.59, 27.91], [5.28, 4.58, 27.88], [4.3, 14.21, 27.71], [5.87, 13.32, 27.15], [2.69, 13.34, 27.13], [1.58, 1.77, 26.93], [1.27, 14.27, 26.68], [4.36, 3.71, 26.68], [3.87, 1.79, 26.82], [2.97, 4.64, 26.2], [5.74, 4.63, 26.15], [1.44, 3.7, 25.57], [0.38, 13.36, 25.45], [2.13, 13.32, 25.48], [4.34, 4.58, 25.1]], "relaxed_positions_A": [[0.01, 5.3, 6.9], [3.83, 0.26, 6.56], [4.55, 3.82, 7.56], [1.36, 3.75, 7.62], [2.32, 7.08, 7.99], [5.88, 2.02, 8.33], [2.95, 4.14, 9.24], [5.21, 6.43, 9.49], [4.44, 2.46, 10.12], [1.47, 2.42, 10.19], [0.78, 5.77, 10.83], [2.95, 0.78, 11.01], [0.0, 2.92, 11.97], [3.7, 5.16, 12.17], [4.44, 1.26, 12.81], [1.48, 1.23, 12.87], [2.22, 4.56, 13.51], [0.0, 6.79, 13.71], [2.96, 1.71, 14.67], [5.18, 3.95, 14.87], [4.44, 0.04, 15.51], [1.48, 0.02, 15.57], [0.74, 3.34, 16.22], [2.96, 5.58, 16.41], [0.0, 0.49, 17.38], [3.7, 2.73, 17.57], [4.44, 6.06, 18.22], [1.48, 6.03, 18.28], [2.22, 2.13, 18.92], [0.0, 4.37, 19.12], [2.98, 6.5, 20.07], [5.15, 1.59, 20.16], [4.44, 4.81, 20.95], [1.5, 4.79, 21.02], [0.7, 0.98, 21.52], [2.95, 3.2, 21.93], [-0.0, 5.33, 22.8], [3.81, 0.38, 22.74], [4.33, 3.85, 23.85], [1.38, 3.45, 23.85], [2.29, 6.87, 24.16], [5.74, 1.6, 24.46], [0.01, 12.53, 6.9], [3.83, 7.49, 6.56], [4.55, 11.05, 7.56], [1.36, 10.98, 7.62], [2.32, 14.31, 7.99], [5.88, 9.25, 8.33], [2.95, 11.37, 9.24], [5.21, 13.66, 9.49], [4.44, 9.69, 10.12], [1.47, 9.65, 10.19], [0.78, 13.0, 10.83], [2.95, 8.01, 11.01], [0.0, 10.15, 11.97], [3.7, 12.39, 12.17], [4.44, 8.49, 12.81], [1.48, 8.46, 12.87], [2.22, 11.79, 13.51], [0.0, 14.02, 13.71], [2.96, 8.94, 14.67], [5.18, 11.18, 14.87], [4.44, 7.27, 15.51], [1.48, 7.25, 15.57], [0.74, 10.57, 16.22], [2.96, 12.81, 16.41], [0.0, 7.72, 17.38], [3.7, 9.96, 17.57], [4.44, 13.29, 18.22], [1.48, 13.26, 18.28], [2.22, 9.36, 18.92], [0.0, 11.6, 19.12], [2.94, 13.75, 20.07], [5.16, 8.79, 20.27], [4.36, 12.02, 20.94], [1.42, 12.03, 21.0], [0.82, 8.17, 21.52], [2.9, 10.45, 21.94], [5.82, 12.59, 22.76], [3.74, 7.6, 22.76], [4.39, 10.77, 23.82], [1.38, 11.04, 23.88], [2.08, 14.26, 23.89], [0.03, 8.8, 24.33], [4.26, 7.29, 49.46], [3.44, 5.91, 49.24], [5.07, 5.89, 49.27], [1.3, 8.47, 49.07], [2.81, 7.4, 48.64], [5.7, 7.38, 48.63], [4.6, 10.24, 48.08], [4.23, 8.33, 48.11], [1.29, 12.18, 48.08], [0.98, 10.29, 47.85], [2.84, 5.9, 47.63], [5.61, 5.9, 47.63], [4.21, 12.2, 47.1], [3.29, 7.43, 46.9], [5.18, 7.42, 46.88], [4.23, 5.96, 46.57], [1.29, 9.51, 46.01], [2.23, 8.04, 45.73], [0.36, 8.03, 45.71], [4.26, 10.44, 45.56], [2.66, 9.55, 44.98], [5.86, 9.53, 44.94], [0.97, 12.41, 44.69], [1.32, 10.48, 44.49], [1.3, 7.15, 44.5], [4.59, 12.46, 44.33], [2.68, 8.09, 44.01], [5.89, 8.07, 43.99], [4.29, 7.25, 43.37], [2.25, 9.61, 43.28], [0.39, 9.59, 43.27], [1.32, 8.15, 42.94], [4.28, 11.68, 42.5], [3.35, 10.24, 42.18], [5.21, 10.22, 42.17], [1.33, 12.57, 42.07], [2.93, 11.76, 41.45], [5.64, 11.74, 41.43], [1.65, 7.37, 41.1], [4.27, 12.67, 40.96], [4.28, 9.38, 40.94], [3.94, 7.45, 40.8], [2.91, 10.32, 40.46], [5.62, 10.29, 40.45], [1.3, 9.47, 39.82], [3.34, 11.83, 39.73], [5.2, 11.81, 39.72], [4.27, 10.37, 39.39], [4.27, 6.67, 38.96], [2.24, 12.46, 38.63], [0.38, 12.44, 38.62], [1.3, 7.57, 38.52], [5.62, 6.75, 37.9], [2.91, 6.72, 37.89], [3.94, 9.59, 37.55], [4.28, 7.66, 37.41], [1.31, 11.6, 37.39], [1.65, 9.67, 37.25], [2.68, 12.54, 36.92], [5.89, 12.51, 36.9], [4.29, 11.7, 36.27], [5.21, 6.82, 36.19], [3.35, 6.8, 36.17], [1.32, 12.59, 35.85], [1.31, 8.9, 35.41], [0.39, 7.45, 35.08], [2.25, 7.43, 35.07], [4.29, 9.79, 34.98], [5.89, 8.97, 34.35], [2.68, 8.95, 34.34], [1.65, 11.81, 34.01], [1.31, 9.89, 33.86], [1.32, 6.59, 33.85], [3.94, 11.89, 33.71], [5.87, 7.53, 33.37], [2.66, 7.5, 33.35], [4.26, 6.69, 32.73], [0.38, 9.05, 32.64], [2.24, 9.03, 32.63], [1.31, 7.58, 32.3], [4.27, 11.12, 31.86], [5.2, 9.67, 31.54], [3.34, 9.65, 31.52], [1.3, 12.01, 31.43], [5.62, 11.19, 30.81], [2.91, 11.17, 30.77], [1.0, 6.79, 30.47], [4.29, 12.11, 30.28], [4.27, 8.77, 30.32], [4.64, 6.86, 30.09], [5.64, 9.72, 29.87], [2.92, 9.7, 29.82], [1.32, 8.81, 29.29], [5.22, 11.22, 29.08], [3.36, 11.22, 29.06], [4.29, 9.74, 28.78], [4.36, 6.08, 28.21], [0.39, 11.84, 27.93], [2.29, 11.86, 27.91], [1.4, 6.97, 27.74], [3.0, 6.13, 27.15], [5.72, 6.1, 27.11], [4.55, 9.01, 26.94], [4.36, 7.06, 26.63], [1.35, 10.96, 26.73], [1.03, 9.04, 26.94], [5.84, 11.86, 26.19], [2.73, 11.86, 26.19], [4.26, 10.92, 25.55], [3.46, 6.12, 25.47], [5.24, 6.17, 25.38], [1.35, 11.74, 25.16], [1.3, 0.06, 49.46], [0.48, 13.14, 49.24], [2.11, 13.12, 49.27], [4.26, 1.24, 49.07], [5.78, 0.17, 48.64], [2.73, 0.15, 48.63], [1.64, 3.01, 48.08], [1.26, 1.1, 48.11], [4.25, 4.95, 48.08], [3.94, 3.06, 47.85], [5.8, 13.13, 47.63], [2.65, 13.13, 47.63], [1.24, 4.97, 47.1], [0.33, 0.2, 46.9], [2.22, 0.19, 46.88], [1.27, 13.19, 46.57], [4.25, 2.28, 46.01], [5.19, 0.81, 45.73], [3.32, 0.8, 45.71], [1.3, 3.21, 45.56], [5.62, 2.32, 44.98], [2.9, 2.3, 44.94], [3.93, 5.18, 44.69], [4.28, 3.25, 44.49], [4.26, 14.38, 44.5], [1.63, 5.23, 44.33], [5.64, 0.86, 44.01], [2.92, 0.84, 43.99], [1.33, 0.02, 43.37], [5.21, 2.38, 43.28], [3.35, 2.36, 43.27], [4.28, 0.92, 42.94], [1.31, 4.45, 42.5], [0.39, 3.01, 42.18], [2.25, 2.99, 42.17], [4.29, 5.34, 42.07], [5.89, 4.53, 41.45], [2.68, 4.51, 41.43], [4.61, 0.14, 41.1], [1.31, 5.44, 40.96], [1.32, 2.15, 40.94], [0.98, 0.22, 40.8], [5.87, 3.09, 40.46], [2.66, 3.06, 40.45], [4.26, 2.24, 39.82], [0.38, 4.6, 39.73], [2.24, 4.58, 39.72], [1.31, 3.14, 39.39], [1.31, 13.9, 38.96], [5.2, 5.23, 38.63], [3.34, 5.21, 38.62], [4.26, 0.34, 38.52], [2.66, 13.98, 37.9], [5.87, 13.95, 37.89], [0.98, 2.36, 37.55], [1.32, 0.43, 37.41], [4.27, 4.37, 37.39], [4.62, 2.44, 37.25], [5.64, 5.31, 36.92], [2.92, 5.28, 36.9], [1.33, 4.47, 36.27], [2.25, 14.05, 36.19], [0.39, 14.03, 36.17], [4.28, 5.36, 35.85], [4.28, 1.67, 35.41], [3.35, 0.22, 35.08], [5.21, 0.2, 35.07], [1.33, 2.56, 34.98], [2.93, 1.74, 34.35], [5.64, 1.72, 34.34], [4.61, 4.58, 34.01], [4.27, 2.66, 33.86], [4.28, 13.82, 33.85], [0.98, 4.66, 33.71], [2.91, 0.3, 33.37], [5.62, 0.27, 33.35], [1.3, 13.92, 32.73], [3.34, 1.82, 32.64], [5.2, 1.8, 32.63], [4.27, 0.35, 32.3], [1.31, 3.89, 31.86], [2.24, 2.44, 31.54], [0.38, 2.42, 31.52], [4.26, 4.78, 31.43], [2.66, 3.96, 30.81], [5.88, 3.94, 30.76], [3.95, 14.03, 30.46], [1.34, 4.88, 30.27], [1.31, 1.55, 30.32], [1.66, 14.09, 30.1], [2.7, 2.48, 29.86], [5.89, 2.47, 29.81], [4.29, 1.61, 29.22], [2.29, 3.99, 29.07], [0.43, 3.98, 29.05], [1.34, 2.5, 28.79], [1.33, 13.31, 28.23], [3.42, 4.61, 27.93], [5.29, 4.61, 27.89], [4.33, 14.25, 27.72], [5.88, 13.33, 27.15], [2.71, 13.37, 27.14], [1.6, 1.79, 26.94], [1.29, 14.28, 26.68], [4.37, 3.71, 26.71], [3.89, 1.8, 26.78], [2.97, 4.64, 26.22], [5.74, 4.63, 26.15], [1.44, 3.72, 25.56], [0.42, 13.37, 25.44], [2.16, 13.32, 25.49], [4.32, 4.57, 25.12]], "largest_force_eV_per_A": 0.075}, "notes_on_the_results": {"warnings": ["Alone, the slab of SiB₃ has states deep in its gap, as a face that isn't fully reconstructed does. Its bare levels, the dipole and the work may therefore be far from a real surface's, and so may the line-up where the crystals hardly bond."]}, "run_times": ["structure search with the learned potential PET-MAD and D3 (308 atoms): 827 s on 16 vCPUs (AMD EPYC).", "r²SCAN+rVV10 potentials and edges of a bulk crystal in our DFT code, 2 runs (12 to 32 atoms): 8 to 14 s each on 16 vCPUs (AMD EPYC).", "HSE06 band edges of a bulk crystal in our DFT code, 2 runs (12 to 32 atoms): 12 to 16 s each on 16 vCPUs (AMD EPYC, Intel Xeon).", "r²SCAN+rVV10 relaxation of a slab in our DFT code, 3 runs (84 to 308 atoms): 130 to 1,691 s each on 16 vCPUs (Intel Xeon).", "r²SCAN+rVV10 single point of a slab in our DFT code, 3 runs (84 to 308 atoms): 32 to 287 s each on 16 vCPUs (AMD EPYC, Intel Xeon)."]}